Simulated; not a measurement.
{"series": "A monolayer of Al₂Se₃, of α-In₂Se₃'s type", "what_changes": "the vertical field", "about": "These values are gathered from the members' own records, and the series may have further members that aren't given here. A pair of members is compared in the methods that have both. The methods disagree on it if two put it in opposite orders, each by more than any stated margin, and it's otherwise too close to tell if one is within that margin. Signs are counted likewise. A percentage is null where the mean size is within the margin. Agreement between methods doesn't show that they're right.", "quantities": [{"quantity": "the gap in the polar form, in eV", "methods_and_checks": ["Plane-wave PAW DFT in VASP, for free-standing layers with static nuclei, each in its method's own structure. Any values in HSE06 or the RPA are instead single points on the r²SCAN+rVV10 structures. Each layer's type of structure is assumed, and it may never have been made in that form. A step is the electrostatic potential in the vacuum above less that below. The top of the reversal is the highest point of the path by which every cell reverses at once, with the lattice held and with no field or carriers. Its mirror image is then as high, and a path through a symmetric midway form crosses both. The response to a field wasn't checked against measurements. The atoms are held."], "members": [{"member": "−2 V/nm", "r²SCAN+rVV10": 2.092, "PBEsol": 1.619, "LDA": 1.575, "HSE06": 2.463}, {"member": "−1 V/nm", "r²SCAN+rVV10": 2.055, "PBEsol": 1.586, "LDA": 1.543}, {"member": "−0.4 V/nm", "r²SCAN+rVV10": 2.032, "PBEsol": 1.567, "LDA": 1.523}, {"member": "0 V/nm", "r²SCAN+rVV10": 2.016, "PBEsol": 1.553, "LDA": 1.51, "HSE06": 2.385}, {"member": "+0.4 V/nm", "r²SCAN+rVV10": 2.001, "PBEsol": 1.54, "LDA": 1.497}, {"member": "+1 V/nm", "r²SCAN+rVV10": 1.978, "PBEsol": 1.519, "LDA": 1.477}, {"member": "+2 V/nm", "r²SCAN+rVV10": 1.938, "PBEsol": 1.485, "LDA": 1.443, "HSE06": 2.303}], "agreement": {"margin": 0.003, "all methods": {"on_each_member's_sign": {"agree": 7, "disagree": 0}, "on_each_pair's_order": {"agree": 21, "disagree": 0}}, "PBEsol against r²SCAN+rVV10": {"on_each_member's_sign": {"agree": 7, "disagree": 0}, "on_each_pair's_order": {"agree": 21, "disagree": 0}, "mean_difference": -0.463, "mean_absolute_difference_as_percent_of_the_mean_size": 23.0, "mean_absolute_difference_in_changes_between_members_as_percent_of_their_mean_size": 13.0}, "LDA against r²SCAN+rVV10": {"on_each_member's_sign": {"agree": 7, "disagree": 0}, "on_each_pair's_order": {"agree": 21, "disagree": 0}, "mean_difference": -0.506, "mean_absolute_difference_as_percent_of_the_mean_size": 25.1, "mean_absolute_difference_in_changes_between_members_as_percent_of_their_mean_size": 14.4}, "HSE06 against r²SCAN+rVV10": {"on_each_member's_sign": {"agree": 3, "disagree": 0}, "on_each_pair's_order": {"agree": 3, "disagree": 0}, "mean_difference": 0.368, "mean_absolute_difference_as_percent_of_the_mean_size": 18.3, "mean_absolute_difference_in_changes_between_members_as_percent_of_their_mean_size": 3.9}}}, {"quantity": "the energy of the top of the reversal over the polar form, in meV per cell", "methods_and_checks": ["Plane-wave PAW DFT in VASP, for free-standing layers with static nuclei, each in its method's own structure. Any values in HSE06 or the RPA are instead single points on the r²SCAN+rVV10 structures. Each layer's type of structure is assumed, and it may never have been made in that form. A step is the electrostatic potential in the vacuum above less that below. The top of the reversal is the highest point of the path by which every cell reverses at once, with the lattice held and with no field or carriers. Its mirror image is then as high, and a path through a symmetric midway form crosses both. The response to a field wasn't checked against measurements. The atoms are held."], "members": [{"member": "−2 V/nm", "r²SCAN+rVV10": 171.36, "PBEsol": 76.03, "LDA": 75.18}, {"member": "−1 V/nm", "r²SCAN+rVV10": 158.09, "PBEsol": 71.65, "LDA": 70.87}, {"member": "−0.4 V/nm", "r²SCAN+rVV10": 150.18, "PBEsol": 69.05, "LDA": 68.32}, {"member": "0 V/nm", "r²SCAN+rVV10": 144.93, "PBEsol": 67.32, "LDA": 66.63}, {"member": "+0.4 V/nm", "r²SCAN+rVV10": 139.7, "PBEsol": 65.61, "LDA": 64.95}, {"member": "+1 V/nm", "r²SCAN+rVV10": 131.88, "PBEsol": 63.07, "LDA": 62.45}, {"member": "+2 V/nm", "r²SCAN+rVV10": 118.95, "PBEsol": 58.88, "LDA": 58.33}], "agreement": {"margin": 0.05, "all methods": {"on_each_member's_sign": {"agree": 7, "disagree": 0}, "on_each_pair's_order": {"agree": 21, "disagree": 0}}, "PBEsol against r²SCAN+rVV10": {"on_each_member's_sign": {"agree": 7, "disagree": 0}, "on_each_pair's_order": {"agree": 21, "disagree": 0}, "mean_difference": -77.6, "mean_absolute_difference_as_percent_of_the_mean_size": 53.5, "mean_absolute_difference_in_changes_between_members_as_percent_of_their_mean_size": 67.3}, "LDA against r²SCAN+rVV10": {"on_each_member's_sign": {"agree": 7, "disagree": 0}, "on_each_pair's_order": {"agree": 21, "disagree": 0}, "mean_difference": -78.3, "mean_absolute_difference_as_percent_of_the_mean_size": 54.0, "mean_absolute_difference_in_changes_between_members_as_percent_of_their_mean_size": 67.9}}}, {"quantity": "the energy of the mirror image of the reversal's top over the polar form, in meV per cell", "methods_and_checks": ["Plane-wave PAW DFT in VASP, for free-standing layers with static nuclei, each in its method's own structure. Any values in HSE06 or the RPA are instead single points on the r²SCAN+rVV10 structures. Each layer's type of structure is assumed, and it may never have been made in that form. A step is the electrostatic potential in the vacuum above less that below. The top of the reversal is the highest point of the path by which every cell reverses at once, with the lattice held and with no field or carriers. Its mirror image is then as high, and a path through a symmetric midway form crosses both. The response to a field wasn't checked against measurements. The atoms are held."], "members": [{"member": "−2 V/nm", "r²SCAN+rVV10": 171.36, "PBEsol": 106.68, "LDA": 106.16}, {"member": "−1 V/nm", "r²SCAN+rVV10": 158.09, "PBEsol": 86.97, "LDA": 86.36}, {"member": "−0.4 V/nm", "r²SCAN+rVV10": 150.18, "PBEsol": 75.18, "LDA": 74.51}, {"member": "0 V/nm", "r²SCAN+rVV10": 144.93, "PBEsol": 67.32, "LDA": 66.63}, {"member": "+0.4 V/nm", "r²SCAN+rVV10": 139.7, "PBEsol": 59.48, "LDA": 58.75}, {"member": "+1 V/nm", "r²SCAN+rVV10": 131.88, "PBEsol": 47.74, "LDA": 46.95}, {"member": "+2 V/nm", "r²SCAN+rVV10": 118.95, "PBEsol": 28.23, "LDA": 27.35}], "agreement": {"margin": 0.05, "all methods": {"on_each_member's_sign": {"agree": 7, "disagree": 0}, "on_each_pair's_order": {"agree": 21, "disagree": 0}}, "PBEsol against r²SCAN+rVV10": {"on_each_member's_sign": {"agree": 7, "disagree": 0}, "on_each_pair's_order": {"agree": 21, "disagree": 0}, "mean_difference": -77.6, "mean_absolute_difference_as_percent_of_the_mean_size": 53.5, "mean_absolute_difference_in_changes_between_members_as_percent_of_their_mean_size": 49.7}, "LDA against r²SCAN+rVV10": {"on_each_member's_sign": {"agree": 7, "disagree": 0}, "on_each_pair's_order": {"agree": 21, "disagree": 0}, "mean_difference": -78.3, "mean_absolute_difference_as_percent_of_the_mean_size": 54.0, "mean_absolute_difference_in_changes_between_members_as_percent_of_their_mean_size": 50.4}}}]}